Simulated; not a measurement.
{"film": "amorphous In₂O₃", "defect": "one H in an oxygen vacancy", "series": "Single H atoms in oxygen vacancies in amorphous In₂O₃, from site to site", "method": "Plane-wave PAW DFT in our DFT code, at the one k-point (¼, ¼, ¼) and at the film's own fixed lattice. r²SCAN found the structures, with the middle of a smooth cutoff at 330 eV in the searches and then at 540 eV. HSE06, DD-PBE0 and HISS are single points at those structures, at 510 eV. DD-PBE0 has 1/ε∞ = 0.243 of exact exchange, by the film's calculated ε∞, and HISS is a double range-separated hybrid. An even number of electrons was relaxed without spin, and then tested for a lower magnetic state in r²SCAN, but in the hybrids only at saddles with a narrow gap. \"HSE06, relaxed\" is no single point, but has each structure converged again in HSE06. At each charge DFT relaxed starting structures about the site, and for a full shell that stayed there a learned potential proposed more. The lowest form at the site was taken, which needn't be the lowest in the cell. Where hops were searched, it then settled, step by step, into any lower minimum that it reaches with its electrons kept, either over less than 0.2 eV or, if that minimum is no hop away, by a way no higher than its lowest hop. Values are for the settled form unless they say otherwise. Only forms with the H on metal were searched, and a hydroxyl beside trapped electrons may lie lower. Further electrons count as the defect's if a metal within 4.2 Å of the H has a good share of them, so their trap may be a new bond beside it. Some starts at −1 moved metals or an O by 1 to 3 Å to make room for one, and how fast such a form arises is unknown. The learned potential followed up only the first round of those starts, and only where that gave a new or lower form. A hop moves an O or H by over 1.5 Å to another site, or changes what an H is bonded to. It keeps any trapped electrons at every minimum and saddle on its way, and in r²SCAN has a barrier back of at least 0.15 eV. Its barrier is r²SCAN's highest saddle over the start, with no zero-point energy or correction for images. Where it has several, those within 0.1 eV of that one were tested too, and some lower ones, as where its prefactor is large. Its rate adds the waiting time over any of them that lengthens the wait by a quarter or more in some method. An untested one may still be the slowest. A rate is along that one way, and counts no time in any minimum but the start. A hop's end may fall further. A single hop may be undone, so these aren't the activation energies of diffusion. Climbing-image nudged elastic bands (NEBs) ran towards the likeliest neighbouring minima. A saddle was sought at each hump, and any that converged was relaxed down both sides, until saddles, or NEBs with no hump, joined the two ends, or a few rounds had run. The lowest hops found are given, with each sort of end in turn. Rates are from harmonic transition-state theory with quantum modes and no thermal expansion, times Skodje and Truhlar's tunnelling factor for a parabolic barrier. A prefactor is one saddle's rate divided by exp(−barrier/kT), so it includes the zero-point energy, which the barrier leaves out. Every method's rate has r²SCAN's prefactor, in which any other mode within 15 cm⁻¹ of zero counts as 15. The modes are the whole cell's, at the lower cutoff. Structures and charges are r²SCAN's. In, Ga and Zn count as bonded to O within 2.65, 2.35 and 2.5 Å, and to H within 2.45, 2.2 and 2.25. A bond to O is broken or made if it passes that by 0.15 Å on both sides. Coordinates are in Å from the O, the vacant site, the H or the middle of two H.", "film's_making": "The film is modelled by 7 cubic, periodic and stoichiometric cells of 180 atoms, with no surface and no hydrogen of their own. A learned potential cooled each from a melt, at 30 K/ps from 1,900 to 700 K, at no pressure. Most compositions were cooled more slowly, but those like this one then tend to crystallise. 5 more of this film's cells were dropped for beginning to crystallise. r²SCAN relaxed the cells to zero pressure, though a cube keeps a shear stress of about 1 GPa, and aged them: it put a vacancy (neutral, and +2) or a proton at each O, or a hydride beside each metal atom, relaxed, undid that and relaxed again, and kept any form that was over 0.04 eV lower with no O–O or metal–metal bond. A wider search can still find lower ones. A sputtered or ALD film isn't made so, and its structure may differ.", "known_errors": "At 34 sites r²SCAN's search was repeated with twice the effort and another seed. Of their 50 lowest barriers, 37 stayed within 0.05 eV. The rest moved by a median of 24%, and three several-fold, mostly as the defect began in another form. At the full cutoff and with opposite finite differences, 12 hops' r²SCAN prefactors moved by 0.08 of a decade (root mean square; 20%), but the harmonic approximation itself wasn't tested. Converged again in cells eight times as large, in r²SCAN at the lower cutoff, 61 barriers moved by 0.10 eV (root mean square; 12% of their mean), and most where the defect rearranges the film widely. Nine more had saddles whose filled level lay over r²SCAN's conduction edge or within 0.3 eV of it, and at least four of those ionised. Even with their electrons kept at the defect, the nine fell by 25% on average (17% in HSE06 at those structures), and two by over 75%. At the same structures, 31 r²SCAN barriers differed in VASP by 0.05 eV (root mean square; 6%). Against the RPA at the same structures, 36 barriers of defects with H were on average 12% lower in r²SCAN, and 7 to 8% in HSE06 and DD-PBE0, while HISS's scattered by 12%. For 24 of bare vacancies, the root mean square difference was 5% in HSE06 and DD-PBE0, 10% in r²SCAN and 14% in HISS.", "lab_check": "We found no measured barrier or rate that is known to be this defect's, so these values are unchecked. Models of films' anneals and transistors' drift that were built on like calculations have missed their tests against measurements.", "cell": {"atoms": "In72 O108", "side_Å": 13.46, "film's_density_g/cm³": 6.77}, "site": "cell 3, site 165 (In3), an O that was chosen at random, apart from its cell's others", "charges": [{"charge": "+1", "start": {"vacant_O_site_in_the_perfect_film": {"its_metals_(and_how_many_O_each_has)": "In at 2.09 Å (5 O), In at 2.12 Å (5 O), In at 2.21 Å (6 O)", "Bader_charge_e": -1.28, "electron's_potential_energy_over_the_mean_at_O_eV": 0.26}, "hydrogen_is": "H on metal", "hydrogen": [{"nearest_O_Å": 2.83, "its_metals": "In at 1.83 Å (4 O), In at 2.20 Å (5 O)", "Bader_charge_e": -0.42}]}, "search": "36 relaxations at neighbouring places, 20 NEBs and 27 saddles", "ionising": "It can give electrons to the conduction band, as it becomes a hydroxyl. In r²SCAN the lowest such way found has its top 1.31 eV over the start. That is only an upper bound, and has no rate, since the band lies well over its true edge at this k-point.", "hops": [{"hop": "from H on metal to a hydroxyl", "saddles_on_the_way": 1, "H_moves_Å": [3.56], "film's_change": {"furthest_move": "In by 0.51 Å", "move_over_0.5_Å": "1 In"}, "saddle": {"its_unstable_mode_moves_most": "H", "hydrogen": [{"nearest_O_Å": 1.574, "its_metals": "In at 1.75 Å (3 O)", "Bader_charge_e": -0.06}], "atoms_within_3.5_Å_of_the_moving_H_xyz": "H 0.00 0.00 0.00; O 0.95 -0.66 1.06; In -0.61 1.59 -0.41; In 1.43 -1.90 -0.63; O -2.12 1.47 1.25; In -1.12 0.16 2.67; O 1.06 2.49 -1.46; O -0.21 -3.11 0.35; O 2.74 -0.45 -1.64; O 0.38 -2.30 -2.36; In 2.86 -0.14 1.71; O -2.58 -1.12 1.81; In -2.24 -2.60 -0.15", "imaginary_wavenumber_cm⁻¹": 850}, "end": {"hydrogen_is": "a hydroxyl", "hydrogen": [{"nearest_O_Å": 0.977, "next_O_Å": 2.1, "between_those_O_Å": 2.93, "nearest_O's_metals": "In at 2.13 Å (5 O), In at 2.29 Å (5 O), In at 2.63 Å (4 O)", "Bader_charge_e": 0.58}], "trapped_electrons": {"of_the_highest_filled_level": "In with 4 O has 34% (and gains 0.85 e), In with 5 O has 4% (and gains 0.15 e)", "closest_of_those_metals": "In–In at 2.94 Å, against 3.11 in the perfect film"}}, "end_over_the_start_eV": {"r²SCAN": -0.02, "HSE06": -0.18, "DD-PBE0": -0.16, "HISS": -0.08, "HSE06, relaxed": -0.18}, "barrier_eV": {"r²SCAN": 1.46, "HSE06": 1.53, "DD-PBE0": 1.53, "HISS": 1.75, "HSE06, relaxed": 1.51}, "barrier's_range_across_methods": {"eV": 0.29, "percent_of_their_mean": 18}, "zero-point_change_eV": -0.04, "rates": {"100 °C": {"prefactor_THz": 130.0, "log10_of_the_rate_per_second": {"r²SCAN": -5.6, "HSE06": -6.5, "DD-PBE0": -6.6, "HISS": -9.5, "HSE06, relaxed": -6.3}, "range_in_decades": 3.9, "H's_rate_over_D's": 1.9}, "250 °C": {"prefactor_THz": 92.0, "log10_of_the_rate_per_second": {"r²SCAN": -0.1, "HSE06": -0.8, "DD-PBE0": -0.8, "HISS": -2.9, "HSE06, relaxed": -0.6}, "range_in_decades": 2.8, "H's_rate_over_D's": 1.6}, "400 °C": {"prefactor_THz": 81.0, "log10_of_the_rate_per_second": {"r²SCAN": 3.0, "HSE06": 2.5, "DD-PBE0": 2.4, "HISS": 0.8, "HSE06, relaxed": 2.6}, "range_in_decades": 2.1, "H's_rate_over_D's": 1.5}}, "notes": ["At the end, in r²SCAN, the highest filled level lies over the conduction edge or within 0.3 eV of it, so in a larger cell the band may take its electrons."]}, {"hop": "from H on metal to a hydroxyl", "saddles_on_the_way": 1, "H_moves_Å": [2.61], "film's_change": {"furthest_move": "In by 1.04 Å", "move_over_0.5_Å": "1 In and 1 O", "bonds_broken": "3 In–O"}, "saddle": {"its_unstable_mode_moves_most": "H", "hydrogen": [{"nearest_O_Å": 1.627, "its_metals": "In at 1.76 Å (3 O)", "Bader_charge_e": -0.04}], "atoms_within_3.5_Å_of_the_moving_H_xyz": "H 0.00 0.00 0.00; O -0.54 0.39 1.48; In 1.56 -0.07 -0.81; O 0.22 2.58 -0.13; In -2.34 -0.72 1.03; In -1.04 1.85 -1.69; O -2.62 0.77 -0.70; O -1.90 -2.17 -0.45; O 2.70 -1.11 0.77; In 0.49 -0.83 2.88; O -0.99 -2.18 2.13; O 2.88 1.43 -1.29; In -1.34 1.99 2.54", "imaginary_wavenumber_cm⁻¹": 834}, "end": {"hydrogen_is": "a hydroxyl", "hydrogen": [{"nearest_O_Å": 1.033, "next_O_Å": 1.52, "between_those_O_Å": 2.53, "nearest_O's_metals": "In at 2.13 Å (5 O), In at 2.26 Å (5 O), In at 2.32 Å (6 O)", "Bader_charge_e": 0.62}], "trapped_electrons": {"of_the_highest_filled_level": "In with 3 O has 34% (and gains 0.95 e)"}}, "end_over_the_start_eV": {"r²SCAN": -0.19, "HSE06": -0.25, "DD-PBE0": -0.25, "HISS": -0.03, "HSE06, relaxed": -0.3}, "barrier_eV": {"r²SCAN": 1.48, "HSE06": 1.43, "DD-PBE0": 1.44, "HISS": 1.59}, "barrier's_range_across_methods": {"eV": 0.15, "percent_of_their_mean": 10}, "zero-point_change_eV": -0.03, "rates": {"100 °C": {"prefactor_THz": 140.0, "log10_of_the_rate_per_second": {"r²SCAN": -5.8, "HSE06": -5.2, "DD-PBE0": -5.3, "HISS": -7.3}, "range_in_decades": 2.1, "H's_rate_over_D's": 1.9}, "250 °C": {"prefactor_THz": 100.0, "log10_of_the_rate_per_second": {"r²SCAN": -0.2, "HSE06": 0.2, "DD-PBE0": 0.1, "HISS": -1.3}, "range_in_decades": 1.5, "H's_rate_over_D's": 1.6}, "400 °C": {"prefactor_THz": 93.0, "log10_of_the_rate_per_second": {"r²SCAN": 2.9, "HSE06": 3.2, "DD-PBE0": 3.2, "HISS": 2.1}, "range_in_decades": 1.1, "H's_rate_over_D's": 1.5}}, "notes": ["At the saddle, relaxing in HSE06 led to another structure, with a move of 0.6 Å, so that has no value."]}], "notes": ["1 of the lowest hops didn't hold at the full cutoff."]}], "note_on_the_runs": "A run of rough relaxations has up to four, with the time of all and the steps of the longest.", "run_times": ["rough r²SCAN relaxations of a search, in our DFT code, 9 runs (180 atoms): 368 to 836 s each on 8 vCPUs (AMD EPYC, Intel Xeon).", "rough r²SCAN bands, with their saddles and descents, in our DFT code, 20 runs (180 atoms): 181 to 2,486 s each on 8 vCPUs (AMD EPYC, Intel Xeon).", "r²SCAN saddle search and single point, in our DFT code, 4 runs (180 atoms): 422 to 528 s each on 8 vCPUs (AMD EPYC).", "single points in HSE06, DD-PBE0, HISS, with the search for lower states, in our DFT code, 6 runs (180 atoms): 39 to 58 s each on one H200.", "HSE06 saddle search and single point, in our DFT code, 3 runs (180 atoms): 34 to 47 s each on one H200.", "r²SCAN relaxation and single point, in our DFT code, 3 runs (180 atoms): 360 to 760 s each on 8 vCPUs (AMD EPYC).", "HSE06 relaxation and single point, in our DFT code, 3 runs (180 atoms): 23 to 29 s each on one H200.", "the whole cell's rough r²SCAN force constants, by finite differences, in our DFT code, 4 runs (180 atoms): 205 to 254 s each on one H200."]}